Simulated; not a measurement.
{"formula": "La2NiSi3", "space_group": "P6/mmm", "property": "plasma frequency and Fermi velocity", "method": {"name": "r²SCAN", "program": "The DFT code and BoltzTraP2 26.3.1", "known_error": "In our tests on 28 metals, its plasma frequencies missed the measured ones by 13% in the median and were mostly too high, most of all in the magnets Fe and FeSn, at 1.7 and 2.6 times the measured."}, "notes": ["BoltzTraP2 interpolated the bands from 209 irreducible k-points. The sums over the Fermi surface are at 300 K, without spin–orbit coupling. The plasma frequency is Drude's, unscreened. All electrons are taken to have one mean free path λ, which isn't calculated. Correlations that make electrons heavier are left out."], "values": {"plasma_frequency_eV": 2.86, "rms_fermi_velocity_1e5_m_per_s": 3.49, "resistivity_times_mean_free_path_1e-16_ohm_m2": 21.9, "lowest_plasma_frequency_eV": 2.7, "highest_plasma_frequency_eV": 2.93, "resistivity_times_mean_free_path_along_best_axis_1e-16_ohm_m2": 21.6, "resistivity_times_mean_free_path_along_worst_axis_1e-16_ohm_m2": 22.6}, "structure": {"cell": {"a": 8.122, "c": 4.425}, "sites": [["La", "1a", 0, 0, 0], ["La", "3f", 0.5, 0, 0], ["Ni", "2d", "1/3", "2/3", 0.5], ["Si", "6m", 0.171, 0.342, 0.5]], "relaxed_in": "r²SCAN", "starting_structure": "a guess, made by putting other elements into another crystal's structure, and relaxing or resizing it with learned potentials"}, "ground_state": {"method": "r²SCAN", "program": "dft", "energy_above_hull_meV_per_atom": 0, "magnetic_order": "none"}, "notes_on_the_results": {"notes": ["The plasma frequency is 2.93 eV in the ab plane and 2.70 along c, with a root mean square of 2.86. On their own k-mesh, these sums have 0.54 states per eV and atom at the Fermi level.", "The resistivity times λ is 21.6 × 10⁻¹⁶ Ω m² in the ab plane and 22.6 along c, with a harmonic mean of 21.9."]}, "run_times": {"this_property": ["r²SCAN single point with band energies (12 atoms, 225 k-points, bands at 42 k-points): 21 s on 4 vCPUs (AMD EPYC).", "r²SCAN single point with band energies, 4 runs (12 atoms, 225 k-points): from 10 s (bands at 80 k-points) to 20 s (bands at 320 k-points) on 16 vCPUs (AMD EPYC), summing to 59 s.", "BoltzTraP2, band interpolation and Boltzmann transport, 3 runs (12 atoms, 5 bands): from 2 s (42 irreducible k-points) to 2 s (209 irreducible k-points) on 4 vCPUs (AMD EPYC), summing to 6 s.", "Together these used 18 vCPU-minutes."]}}